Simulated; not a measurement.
{"formula": "Na4TcN3", "space_group": "Cc", "property": "orbital make-up of the electronic states", "method": {"name": "r²SCAN, with Löwdin's projections of the states", "program": "our DFT code", "known_error": "In our tests on 61 crystals, our DFT code and VASP agreed within 0.05 eV on a centre and 1 point on a share nine times in ten, but another choice of orbitals often changes a share by 10 to 60% of itself, and typically moves a centre by 0.1 eV, or by 0.3 for an early metal's d and 0.7 for a metal's p."}, "notes": ["Our DFT code projects the states on free atoms' orbitals, made orthogonal by Löwdin's method, and our own script averages over energy, so counts and shares are approximate.", "A shell's centre is the mean energy of the middle 80% of its filled states, over all its element's atoms, and its marks are the means around their 10% and 90% points. Its count includes its share of the bonds, so a formally empty shell has one too.", "What a shell has below the lowest energy that is counted, as in the 2s bands of N, O and F, is left out, so its count can be short.", "Energies are from the valence-band top, and states are counted down to −12 eV. A shell may have gaps between its marks, so its centre is a mean and needn't be a level. Weight in a distant band can pull a mark far out, and the centre too.", "The shares of the highest filled and the lowest empty state are means over any states that are degenerate with them. Those within 0.3 eV can differ, since a flatter band nearby can outweigh that state.", "The rest of the states lies in shells that aren't named, such as most elements' outer s, or in no orbital, as between the atoms. Most metals' empty p shells aren't projected on, so their neighbours' counts and shares take in part of that weight.", "The remaining notes are on the crystal's structure and ground state.", "The gap in r²SCAN is typically 20 to 30% too narrow, by our tests."], "values": {"filled_shells": {"Tc 4d": {"electrons_per_atom": 4.9, "centre_eV": -3.35, "lower_mark_eV": -4.5, "upper_mark_eV": -0.5}, "N 2p": {"electrons_per_atom": 4.2, "centre_eV": -2.27, "lower_mark_eV": -4.2, "upper_mark_eV": -0.8}}, "shares_within_0.3_eV_of_the_valence_band_top_percent": {"Tc 4d": 44, "N 2p": 23, "the rest": 33}, "shares_within_0.3_eV_of_the_conduction_band_bottom_percent": {"Tc 4d": 50, "N 2p": 39, "the rest": 11}, "shares_of_the_highest_filled_state_percent": {"Tc 4d": 44, "N 2p": 23, "the rest": 34}, "shares_of_the_lowest_empty_state_percent": {"Tc 4d": 53, "N 2p": 28, "the rest": 19}}, "structure": {"cell": {"a": 10.833, "b": 5.971, "c": 8.816, "beta": 114.5}, "sites": [["Na", "4a", 0, 0.1394, 0], ["Na", "4a", 0.0797, 0.3053, 0.6815], ["Na", "4a", 0.1931, 0.1657, 0.4056], ["Na", "4a", 0.2778, 0.3238, 0.0725], ["Tc", "4a", 0.407, 0.1518, 0.7949], ["N", "4a", 0.055, 0.4918, 0.913], ["N", "4a", 0.2449, 0.019, 0.6888], ["N", "4a", 0.4402, 0.4202, 0.7333]], "relaxed_in": "r²SCAN", "starting_structure": "a guess, made by putting other elements into another crystal's structure, and relaxing or resizing it with learned potentials"}, "ground_state": {"method": "r²SCAN", "program": "our DFT code", "energy_above_hull_meV_per_atom": 7, "magnetic_order": "none"}, "run_times": {"this_property": ["Our DFT code, r²SCAN single point with density of states (16 atoms, 5×5×5 k-mesh, 12×12×12 k-mesh for the density of states): 2.3 min on 16 vCPUs (Intel Xeon)."]}}